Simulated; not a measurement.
{"material": "P6₃/mmc Cr₂AlC(0001) on P6₃/mmc BaAgP(10-10)", "family": "metals on semiconductors and insulators", "design": {"substrate": "BaAgP", "film": "Cr2AlC", "fit": 1}, "method": "One abrupt interface between two stoichiometric slabs in vacuum, at 0 K, with the film strained to the substrate. Indices are on the axes of each space group's standard setting. Each crystal was relaxed beforehand in r²SCAN+rVV10 in VASP. The learned potential PET-MAD ranked its faces and endings, and with D3 chose the arrangement, and but for magnetic metals and some other magnets set the film's thinning and inner displacements and each slab's far face, which DFT holds as they are. r²SCAN+rVV10 in our DFT code (PAW, 480 eV, dipole correction) relaxed up to 6 Å on each side of the interface, and the same atoms of each slab alone, for up to three pairs of endings. The values are those of the pair with the highest work of separation less the cost of its two cuts, which is the potential's less what the bare slabs gain in DFT. Band edges are those of the unstrained bulk crystals in HSE06, plus any spin–orbit shift from r²SCAN in VASP, lined up by the atoms' potentials in each slab's middle, and followed to the interface along any field there.", "check_against_measurements": {"summary": "The barriers were compared with published measurements on 249 pairs, whatever face was measured and with a pair's two barriers related by its measured gap, and were 0.45 eV off for electrons and 0.53 for holes (root mean square), with the largest misses on wide gaps. Their differences between two substrates under one metal beat predicting none, though for electrons only narrowly without the gaps of over 5 eV, but those between two metals on one substrate didn't: they were 0.44 eV off against 0.38, though 70% of those measured at 0.2 eV or more had the right sign. The works were compared with those of 62 pairs, mostly from liquid drops on ceramics or glass and then raised by 28% (the median by which the solid metals' calculated surface energies exceed their liquids' measured surface tensions), and were 0.76 J/m² too high on average, most of all on nitrides, SiC and diamond, and their differences were worse than predicting none (1.04 against 0.54 J/m²). The dipole is unchecked. Where two metals' barriers were calculated to differ by 0.65 eV or more, the measured difference was typically a third of that, so a ranking of metals is the calculation's, and may not hold in real contacts. The 25 electron barriers that were calculated at 0.6 eV or less, with 1.5 eV or more for holes, were 0.5 eV too low on average. About a fifth of the library was added after this comparison: most of its magnets, ordered alloys and semimetals, every crystal of over 24 atoms, and those with Pr, Nd or a noble gas. Eleven electron barriers with those metals, seven of them Cr's, were then 0.77 eV off, or 0.43 without Cr on BN, which was 2.2 eV too low. Three more were stopped unfinished.", "properties": {"electron barrier": {"bar": "missed, with an error in a change of substrate of 0.63 eV, against a bar of 0.40 and 1.31 for predicting no change", "least_change_taken_as_resolved": "0.65 eV"}, "hole barrier": {"bar": "missed, with an error in a change of substrate of 0.80 eV, against a bar of 0.40 and 1.71 for predicting no change", "least_change_taken_as_resolved": "0.8 eV"}}, "failed": {"a barrier's change between two metals on one substrate": "an error of 0.44 eV, against a bar of 0.40 and 0.38 for predicting no change", "work of separation": "an error in a change of 1.04 J/m², against a bar of 0.45 and 0.54 for predicting no change"}}, "known_limit": "Against measurements of liquid metals on crystals with a gap, this method's works of separation did worse than predicting no change. They are those of ideal, clean faces, and can be many times the measured ones, above all on diamond, SiC and nitrides.", "warnings": ["Cr₂AlC is taken to have no magnetic order, and so has no spin here, whether or not r²SCAN would give it a moment.", "Nothing tests how far the two crystals would react in time, or whether this interface could be grown. Other faces, endings or oxygen contents can give very different values."], "caution": "Some of these results are doubtful; see the notes after them.", "substrate": {"formula": "BaAgP", "space_group": "P6_3/mmc", "lattice_lengths_A": [4.484, 4.484, 8.865], "face": "(10-10)", "cells_in_the_ending": 1, "outer_planes_before_relaxing": "Ag, P at 1.3 Å, Ba₂ at 2.6 Å", "on_the_relaxed_bare_face": "each element's outermost atom lies at a depth of 0.0 Å for Ag, 0.9 Å for P and 2.2 Å for Ba", "hse06_gap_eV": 0.73, "r2scan_rvv10_gap_without_spin_orbit_coupling_eV": 0.39, "spin_orbit_coupling_included": true, "bare_ionisation_energy_eV": 3.64, "bare_electron_affinity_eV": 2.91}, "film": {"formula": "Cr2AlC", "space_group": "P6_3/mmc", "lattice_lengths_A": [2.824, 2.824, 12.603], "face": "(0001)", "cells_in_the_ending": 1, "outer_planes_before_relaxing": "Cr, C at 1.1 Å, Cr at 2.1 Å", "on_the_relaxed_bare_face": "each element's outermost atom lies at a depth of 0.0 Å for Cr, 1.0 Å for C and 4.1 Å for Al", "note": "The lattice lengths are the unstrained crystal's, and the bare levels the strained film's.", "bare_work_function_eV": 4.7}, "fit": "17 cells of Cr₂AlC(0001) on 3 of BaAgP(10-10), with [7-5-20] along [1-21-3], in 119.2 Å² and 244 atoms; the film is strained by +4.4% and −2.8% in the plane and −0.7% along its normal", "values": {"electron_barrier_eV": 0.6, "hole_barrier_eV": 0.13, "work_of_separation_J_per_m2": 2.31, "shortest_distance_across_A": 2.26, "interface_dipole_eV": 1.19}, "standard_errors": {"electron_barrier_eV": 0.2, "hole_barrier_eV": 0.2, "interface_dipole_eV": 0.2}, "definitions": {"electron_barrier_eV": "The substrate's conduction edge less the Fermi level.", "hole_barrier_eV": "The Fermi level less the substrate's valence edge.", "work_of_separation_J_per_m2": "The energy to part the interface into two relaxed slabs, with the film still strained.", "shortest_distance_across_A": "The shortest distance between an atom of the substrate and one of the film.", "interface_dipole_eV": "How far joining raises the film's levels against the substrate's, from where a common vacuum level puts them.", "standard_errors": "Rough allowances for tied endings, a field in a slab, charge in r²SCAN's bands or a semimetal's gap on the k-mesh. They aren't statistical, and leave out the method's own error."}, "search": ["the learned potential PET-MAD, with D3's dispersion, relaxed 32 placings of 2 pairs of endings, and has a work of separation of 2.28 J/m² for this one", "BaAgP ends, before relaxing and in one cell of its face, in Ag, P at 1.3 Å, Ba₂ at 2.6 Å", "Cr₂AlC ends, before relaxing and in one cell of its face, in Cr, C at 1.1 Å, Cr at 2.1 Å"], "other_endings": ["in the same DFT with Cr₂AlC ending in Al, Cr at 2.1 Å, which ranks 1.18 J/m² behind: electron barrier 0.62 eV, hole barrier 0.12 eV, dipole +1.03 eV and work of separation 1.11 J/m², with a bare work function of 4.55 eV for Cr₂AlC and Al–Ag nearest across (its joined cell's furthest atom, of Ag, moved 0.76 Å; less sure, for charge in r²SCAN's own bands)"], "bonding": "shortest distance across 2.26 Å (Cr–P, the film's atom first); contacts within 1.17 times their covalent radii and 0.7 Å of both atoms' shortest: Cr–P 7.5 per nm² at 2.26–2.47 Å, Cr–Ag 7.5 per nm² at 2.61–3.03 Å, Cr–Ba 3.4 per nm² at 3.38–3.99 Å", "structure": {"cell_A": [[4.484, 8.865, 0.0], [-8.967, 8.865, 0.0], [0.0, 0.0, 50.4]], "symbols": "Ag P Ba Ba Ag P Ag P Ba Ba Ag P Ag P Ba Ba Ag P Ag P Ba Ba Ag P Ag P Ba Ba Ag P Ag P Ba Ba P Ag Ag P Ba Ba Ag P Ag P Ba Ba Ag P Ag P Ba Ba Ag P Ag P Ba Ba Ag P Ag P Ba Ba Ag P Ag P Ba Ba P Ag Ag P Ba Ba Ag P Ag P Ba Ba Ag P Ag P Ba Ba Ag P Ag P Ba Ba Ag P Ag P Ba Ba Ag P Ag P Ba Ba P Ag Al Cr C Cr Al Cr C Cr Al Cr C Cr Al Cr C Cr Al Cr C Cr Al Cr C Cr Al Cr C Cr Al Cr C Cr Al Cr C Cr Al Cr C Cr Al Cr C Cr Al Cr C Cr Al Cr C Cr Al Cr C Cr Al Cr C Cr Al Cr C Cr Al Cr C Cr Al Cr C Cr Al Cr C Cr Al Cr C Cr Al Cr C Cr Al Cr C Cr Al Cr C Cr Al Cr C Cr Al Cr C Cr Al Cr C Cr Al Cr C Cr Al Cr C Cr Al Cr C Cr Al Cr C Cr Al Cr C Cr Al Cr C Cr Al Cr C Cr Al Cr C Cr", "substrate_atoms": 108, "positions_from_the_learned_potential_A": [[-2.24, 15.51, 7.34], [-4.48, 15.51, 8.3], [-2.24, 8.9, 9.62], [-2.24, 13.27, 9.62], [-4.49, 6.65, 10.88], [0.0, 11.08, 10.84], [-2.24, 11.08, 12.19], [-6.73, 6.65, 12.14], [-4.48, 8.86, 13.47], [-4.48, 13.3, 13.47], [-2.24, 15.51, 14.77], [-2.24, 11.08, 14.77], [-4.48, 11.08, 16.06], [-4.48, 15.51, 16.06], [-2.24, 8.86, 17.35], [-2.24, 13.3, 17.35], [-4.48, 6.65, 18.65], [-0.0, 11.08, 18.65], [-2.24, 11.08, 19.94], [-6.73, 6.65, 19.94], [-4.48, 8.86, 21.24], [-4.48, 13.3, 21.24], [-2.24, 15.51, 22.53], [-2.24, 11.08, 22.53], [-4.48, 11.08, 23.83], [-4.48, 15.51, 23.83], [-2.24, 8.86, 25.12], [-2.24, 13.3, 25.12], [-4.47, 6.69, 26.36], [-0.05, 11.04, 26.47], [-2.32, 10.97, 27.85], [-6.76, 6.73, 27.54], [-4.62, 8.17, 29.35], [-4.56, 13.73, 29.09], [-1.93, 14.28, 30.81], [-3.83, 10.98, 30.33], [2.24, 6.65, 7.34], [0.0, 6.65, 8.3], [-6.72, 8.9, 9.62], [-6.73, 13.27, 9.62], [-4.49, 15.51, 10.88], [-4.48, 11.08, 10.84], [-6.72, 11.08, 12.19], [2.24, 6.65, 12.14], [-8.97, 8.86, 13.47], [0.0, 4.43, 13.47], [2.24, 6.65, 14.77], [-6.73, 11.08, 14.77], [0.0, 2.22, 16.06], [0.0, 6.65, 16.06], [-6.73, 8.86, 17.35], [-6.73, 13.3, 17.35], [-4.48, 15.51, 18.65], [-4.48, 11.08, 18.65], [-6.73, 11.08, 19.94], [2.24, 6.65, 19.94], [-8.97, 8.86, 21.24], [0.0, 4.43, 21.24], [2.24, 6.65, 22.53], [-6.73, 11.08, 22.53], [0.0, 2.22, 23.83], [0.0, 6.65, 23.83], [-6.73, 8.86, 25.12], [-6.73, 13.3, 25.12], [-4.49, 15.56, 26.35], [-4.47, 11.11, 26.49], [-6.56, 11.07, 27.89], [2.22, 6.64, 27.5], [-8.88, 8.91, 29.09], [0.09, 4.51, 29.17], [-6.86, 11.09, 30.59], [1.99, 11.0, 30.32], [-2.24, 6.65, 7.34], [-4.48, 6.65, 8.3], [2.25, 8.9, 9.62], [-2.24, 4.4, 9.62], [-0.0, 6.65, 10.88], [0.0, 2.22, 10.84], [-2.24, 2.22, 12.19], [-2.24, 6.65, 12.14], [0.0, 8.86, 13.47], [-4.48, 4.43, 13.47], [-2.24, 6.65, 14.77], [2.24, 11.08, 14.77], [0.0, 11.08, 16.06], [-4.48, 6.65, 16.06], [2.24, 8.86, 17.35], [-2.24, 4.43, 17.35], [-0.0, 6.65, 18.65], [-0.0, 2.22, 18.65], [-2.24, 2.22, 19.94], [-2.24, 6.65, 19.94], [0.0, 8.86, 21.24], [-4.48, 4.43, 21.24], [-2.24, 6.65, 22.53], [2.24, 11.08, 22.53], [0.0, 11.08, 23.83], [-4.48, 6.65, 23.83], [2.24, 8.86, 25.12], [-2.24, 4.43, 25.12], [-0.02, 6.61, 26.35], [0.06, 2.27, 26.5], [2.26, 11.01, 27.57], [-2.21, 6.62, 27.65], [0.12, 8.42, 29.13], [-4.26, 4.51, 28.84], [2.74, 7.0, 30.78], [-1.12, 11.01, 30.37], [3.07, 8.49, 43.06], [1.5, 7.97, 40.91], [2.82, 6.94, 39.86], [3.08, 8.52, 38.79], [1.5, 8.03, 36.7], [3.1, 8.56, 34.62], [2.8, 6.94, 33.66], [1.54, 7.94, 32.5], [2.02, 11.09, 43.06], [0.44, 10.58, 40.91], [1.76, 9.55, 39.86], [2.03, 11.13, 38.79], [0.46, 10.64, 36.7], [2.04, 11.15, 34.59], [1.77, 9.55, 33.53], [0.45, 10.56, 32.5], [-0.62, 4.32, 43.06], [-2.19, 3.8, 40.91], [-0.87, 2.77, 39.86], [-0.61, 4.35, 38.79], [-2.18, 3.86, 36.69], [-0.59, 4.34, 34.56], [-0.87, 2.79, 33.45], [-2.19, 3.85, 32.47], [1.23, 6.4, 43.06], [-0.35, 5.88, 40.91], [0.97, 4.85, 39.86], [1.24, 6.44, 38.79], [-0.34, 5.94, 36.7], [1.19, 6.42, 34.6], [0.94, 4.87, 33.43], [-0.42, 5.92, 32.49], [-3.52, 4.84, 43.06], [-0.61, 13.18, 40.91], [0.71, 12.16, 39.86], [-3.51, 4.87, 38.79], [-0.6, 13.25, 36.7], [-3.5, 4.86, 34.6], [0.72, 12.16, 33.5], [-0.65, 13.22, 32.48], [-1.67, 6.92, 43.06], [-3.25, 6.41, 40.91], [-1.93, 5.38, 39.86], [-1.67, 6.96, 38.79], [-3.25, 6.47, 36.7], [-1.65, 6.96, 34.63], [-1.93, 5.38, 33.55], [-3.21, 6.42, 32.52], [0.17, 9.01, 43.06], [-1.4, 8.49, 40.91], [-0.08, 7.46, 39.86], [0.18, 9.04, 38.79], [-1.39, 8.56, 36.71], [0.2, 9.04, 34.6], [-0.09, 7.47, 33.51], [-1.44, 8.48, 32.51], [-1.94, 14.22, 43.06], [-3.51, 13.71, 40.91], [-2.19, 12.68, 39.86], [-1.93, 14.26, 38.79], [-3.52, 13.77, 36.7], [-1.93, 14.27, 34.63], [-2.18, 12.66, 33.58], [-3.41, 13.72, 32.5], [-4.57, 7.44, 43.06], [-6.15, 6.93, 40.91], [-4.83, 5.9, 39.86], [-4.57, 7.48, 38.79], [-6.16, 7.0, 36.69], [-4.59, 7.5, 34.61], [-4.8, 5.9, 33.56], [-6.11, 6.87, 32.52], [-2.73, 9.53, 43.06], [-4.3, 9.01, 40.91], [-2.98, 7.98, 39.86], [-2.72, 9.56, 38.79], [-4.31, 9.08, 36.7], [-2.72, 9.57, 34.64], [-2.98, 7.98, 33.59], [-4.24, 9.01, 32.55], [-0.88, 11.62, 43.06], [-2.46, 11.1, 40.91], [-1.14, 10.07, 39.86], [-0.87, 11.65, 38.79], [-2.46, 11.17, 36.7], [-0.83, 11.66, 34.62], [-1.12, 10.05, 33.57], [-2.46, 11.04, 32.6], [-7.48, 7.97, 43.06], [-4.57, 16.31, 40.91], [-3.25, 15.28, 39.86], [-7.47, 8.0, 38.79], [-4.56, 16.37, 36.69], [-7.46, 8.03, 34.55], [-3.26, 15.3, 33.51], [-4.69, 16.31, 32.5], [-5.63, 10.05, 43.06], [-7.21, 9.53, 40.91], [-5.89, 8.51, 39.86], [-5.62, 10.09, 38.79], [-7.21, 9.6, 36.69], [-5.64, 10.09, 34.6], [-5.88, 8.54, 33.47], [-7.19, 9.62, 32.43], [-3.78, 12.14, 43.06], [-5.36, 11.62, 40.91], [-4.04, 10.59, 39.86], [-3.78, 12.17, 38.79], [-5.37, 11.69, 36.69], [-3.82, 12.2, 34.59], [-4.08, 10.61, 33.56], [-5.43, 11.6, 32.43], [0.44, 1.71, 43.06], [-1.14, 1.19, 40.91], [-8.79, 9.03, 39.86], [0.44, 1.74, 38.79], [-1.13, 1.26, 36.69], [0.42, 1.75, 34.57], [-8.78, 9.05, 33.46], [-1.16, 1.2, 32.49], [-6.68, 12.66, 43.06], [0.71, 3.28, 40.91], [-6.94, 11.11, 39.86], [-6.68, 12.69, 38.79], [0.71, 3.34, 36.68], [-6.68, 12.74, 34.56], [-6.95, 11.13, 33.58], [0.78, 3.22, 32.4], [-4.84, 14.75, 43.06], [2.55, 5.36, 40.91], [-5.09, 13.2, 39.86], [-4.83, 14.78, 38.79], [2.55, 5.42, 36.69], [-4.82, 14.75, 34.59], [-5.11, 13.21, 33.43], [2.53, 5.45, 32.48]], "relaxed_positions_A": [[-2.24, 15.51, 7.34], [-4.48, 15.51, 8.3], [-2.24, 8.9, 9.62], [-2.24, 13.27, 9.62], [-4.49, 6.65, 10.88], [0.0, 11.08, 10.84], [-2.24, 11.08, 12.19], [-6.73, 6.65, 12.14], [-4.48, 8.86, 13.47], [-4.48, 13.3, 13.47], [-2.24, 15.51, 14.77], [-2.24, 11.08, 14.77], [-4.48, 11.08, 16.06], [-4.48, 15.51, 16.06], [-2.24, 8.86, 17.35], [-2.24, 13.3, 17.35], [-4.48, 6.65, 18.65], [0.0, 11.08, 18.65], [-2.24, 11.08, 19.94], [-6.73, 6.65, 19.94], [-4.48, 8.86, 21.24], [-4.48, 13.3, 21.24], [-2.24, 15.51, 22.53], [-2.24, 11.08, 22.53], [-4.48, 11.08, 23.83], [-4.48, 15.51, 23.83], [-2.24, 8.86, 25.12], [-2.24, 13.3, 25.12], [-4.48, 6.7, 26.34], [-0.05, 11.03, 26.49], [-2.32, 10.99, 27.85], [-6.76, 6.68, 27.53], [-4.7, 8.24, 29.3], [-4.56, 13.67, 29.08], [-1.93, 14.27, 30.82], [-3.78, 10.96, 30.34], [2.24, 6.65, 7.34], [0.0, 6.65, 8.3], [-6.72, 8.9, 9.62], [-6.73, 13.27, 9.62], [-4.49, 15.51, 10.88], [-4.48, 11.08, 10.84], [-6.72, 11.08, 12.19], [2.24, 6.65, 12.14], [-8.97, 8.86, 13.47], [0.0, 4.43, 13.47], [2.24, 6.65, 14.77], [-6.73, 11.08, 14.77], [0.0, 2.22, 16.06], [0.0, 6.65, 16.06], [-6.73, 8.86, 17.35], [-6.73, 13.3, 17.35], [-4.48, 15.51, 18.65], [-4.48, 11.08, 18.65], [-6.73, 11.08, 19.94], [2.24, 6.65, 19.94], [-8.97, 8.86, 21.24], [0.0, 4.43, 21.24], [2.24, 6.65, 22.53], [-6.73, 11.08, 22.53], [0.0, 2.22, 23.83], [0.0, 6.65, 23.83], [-6.73, 8.86, 25.12], [-6.73, 13.3, 25.12], [-4.51, 15.56, 26.36], [-4.48, 11.1, 26.5], [-6.6, 11.09, 27.89], [2.22, 6.67, 27.55], [-8.86, 8.9, 29.11], [0.07, 4.51, 29.2], [-6.82, 11.1, 30.61], [1.94, 11.0, 30.33], [-2.24, 6.65, 7.34], [-4.48, 6.65, 8.3], [2.25, 8.9, 9.62], [-2.24, 4.4, 9.62], [-0.0, 6.65, 10.88], [0.0, 2.22, 10.84], [-2.24, 2.22, 12.19], [-2.24, 6.65, 12.14], [0.0, 8.86, 13.47], [-4.48, 4.43, 13.47], [-2.24, 6.65, 14.77], [2.24, 11.08, 14.77], [0.0, 11.08, 16.06], [-4.48, 6.65, 16.06], [2.24, 8.86, 17.35], [-2.24, 4.43, 17.35], [0.0, 6.65, 18.65], [0.0, 2.22, 18.65], [-2.24, 2.22, 19.94], [-2.24, 6.65, 19.94], [0.0, 8.86, 21.24], [-4.48, 4.43, 21.24], [-2.24, 6.65, 22.53], [2.24, 11.08, 22.53], [0.0, 11.08, 23.83], [-4.48, 6.65, 23.83], [2.24, 8.86, 25.12], [-2.24, 4.43, 25.12], [-0.03, 6.62, 26.36], [0.06, 2.26, 26.52], [2.26, 11.01, 27.58], [-2.23, 6.65, 27.62], [0.05, 8.43, 29.13], [-4.27, 4.55, 28.8], [2.7, 6.94, 30.77], [-1.07, 11.08, 30.36], [3.09, 8.48, 43.0], [1.51, 7.97, 40.85], [2.83, 6.94, 39.8], [3.09, 8.52, 38.73], [1.52, 8.04, 36.65], [3.11, 8.53, 34.58], [2.82, 6.93, 33.59], [1.54, 7.94, 32.48], [2.03, 11.09, 43.0], [0.45, 10.57, 40.85], [1.77, 9.54, 39.8], [2.04, 11.12, 38.73], [0.48, 10.65, 36.66], [2.06, 11.12, 34.57], [1.78, 9.55, 33.49], [0.44, 10.59, 32.53], [-0.61, 4.31, 43.0], [-2.18, 3.79, 40.85], [-0.86, 2.76, 39.8], [-0.6, 4.35, 38.73], [-2.17, 3.88, 36.65], [-0.57, 4.32, 34.54], [-0.84, 2.78, 33.44], [-2.18, 3.82, 32.49], [1.24, 6.4, 43.0], [-0.34, 5.88, 40.85], [0.98, 4.85, 39.8], [1.25, 6.43, 38.73], [-0.32, 5.94, 36.66], [1.22, 6.4, 34.58], [0.97, 4.85, 33.43], [-0.39, 5.93, 32.5], [-3.51, 4.83, 43.0], [-0.6, 13.18, 40.85], [0.72, 12.15, 39.8], [-3.5, 4.87, 38.73], [-0.58, 13.26, 36.66], [-3.5, 4.85, 34.57], [0.73, 12.16, 33.51], [-0.65, 13.2, 32.48], [-1.66, 6.92, 43.0], [-3.24, 6.4, 40.85], [-1.92, 5.37, 39.8], [-1.65, 6.95, 38.73], [-3.24, 6.48, 36.66], [-1.64, 6.93, 34.61], [-1.91, 5.37, 33.53], [-3.18, 6.43, 32.52], [0.18, 9.0, 43.0], [-1.39, 8.49, 40.85], [-0.07, 7.46, 39.8], [0.19, 9.04, 38.73], [-1.37, 8.57, 36.67], [0.21, 9.03, 34.59], [-0.06, 7.47, 33.51], [-1.42, 8.47, 32.54], [-1.93, 14.22, 43.0], [-3.5, 13.7, 40.85], [-2.18, 12.67, 39.8], [-1.92, 14.25, 38.73], [-3.5, 13.78, 36.66], [-1.91, 14.25, 34.61], [-2.18, 12.67, 33.55], [-3.43, 13.71, 32.49], [-4.56, 7.44, 43.0], [-6.14, 6.92, 40.85], [-4.82, 5.89, 39.8], [-4.56, 7.47, 38.73], [-6.15, 7.02, 36.65], [-4.58, 7.47, 34.59], [-4.8, 5.9, 33.52], [-6.11, 6.89, 32.5], [-2.72, 9.53, 43.0], [-4.29, 9.01, 40.85], [-2.97, 7.98, 39.8], [-2.71, 9.56, 38.73], [-4.29, 9.09, 36.67], [-2.7, 9.55, 34.63], [-2.98, 7.98, 33.57], [-4.26, 9.02, 32.55], [-0.87, 11.61, 43.0], [-2.45, 11.09, 40.85], [-1.13, 10.06, 39.8], [-0.86, 11.65, 38.73], [-2.45, 11.19, 36.66], [-0.85, 11.64, 34.6], [-1.12, 10.05, 33.56], [-2.46, 11.05, 32.58], [-7.46, 7.96, 43.0], [-4.56, 16.31, 40.85], [-3.24, 15.28, 39.8], [-7.46, 8.0, 38.73], [-4.54, 16.39, 36.64], [-7.46, 8.0, 34.53], [-3.24, 15.29, 33.49], [-4.66, 16.3, 32.46], [-5.62, 10.05, 43.0], [-7.19, 9.53, 40.85], [-5.87, 8.5, 39.8], [-5.61, 10.08, 38.73], [-7.21, 9.6, 36.65], [-5.62, 10.07, 34.59], [-5.88, 8.53, 33.48], [-7.17, 9.6, 32.44], [-3.77, 12.13, 43.0], [-5.35, 11.62, 40.85], [-4.03, 10.59, 39.8], [-3.76, 12.17, 38.73], [-5.35, 11.7, 36.65], [-3.79, 12.17, 34.58], [-4.05, 10.59, 33.56], [-5.4, 11.59, 32.46], [0.45, 1.7, 43.0], [-1.13, 1.19, 40.85], [-8.78, 9.02, 39.8], [0.46, 1.74, 38.73], [-1.12, 1.27, 36.66], [0.44, 1.72, 34.55], [-8.77, 9.03, 33.42], [-1.14, 1.21, 32.47], [-6.67, 12.65, 43.0], [0.72, 3.27, 40.85], [-6.93, 11.11, 39.8], [-6.67, 12.69, 38.73], [0.73, 3.35, 36.64], [-6.66, 12.7, 34.57], [-6.93, 11.11, 33.57], [0.8, 3.22, 32.43], [-4.83, 14.74, 43.0], [2.56, 5.36, 40.85], [-5.08, 13.19, 39.8], [-4.82, 14.78, 38.73], [2.57, 5.43, 36.66], [-4.81, 14.74, 34.56], [-5.09, 13.2, 33.43], [2.55, 5.42, 32.47]], "largest_force_eV_per_A": 0.054}, "notes_on_the_results": {"warnings": ["The Fermi level has reached r²SCAN's own valence band, whose carriers hold it back, so the barriers are less sure. The edges are read just behind the relaxed atoms.", "The joined cell has rearranged, moving an atom of P in BaAgP by 4.2 Å, and another search could end elsewhere.", "The crystals have begun to react or mix, and the values include that. These atoms have lost at least half of their shortest bonds to their own crystal, and are bonded to the other: 2 P of BaAgP (from Ag to Cr) and 3 Ag of BaAgP (from P to Cr)."]}, "run_times": ["structure search with the learned potential PET-MAD and D3 (244 atoms): 688 s on 16 vCPUs (AMD EPYC).", "r²SCAN+rVV10 potentials and edges of a bulk crystal in our DFT code (6 atoms): 8 s on 16 vCPUs (AMD EPYC).", "HSE06 band edges of a bulk crystal in our DFT code (6 atoms): 8 s on 16 vCPUs (AMD EPYC).", "r²SCAN+rVV10 relaxation of a slab in our DFT code, 5 runs (108 to 244 atoms): 230 to 1,784 s each on 16 vCPUs (Intel Xeon).", "r²SCAN+rVV10 single point of a slab in our DFT code, 2 runs (244 atoms): 503 to 1,390 s each on 60 vCPUs (AMD EPYC, Intel Xeon).", "r²SCAN+rVV10 single point of a slab in our DFT code, 3 runs (108 to 136 atoms): 197 to 507 s each on 16 vCPUs (Intel Xeon)."]}